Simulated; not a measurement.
{"subject": "Diffusion of O in place of N, with one N vacancy, along the (11-22) twin boundary of TaN (WC type)", "series": ["Vacancies, alone or with a guest, diffusing along the (11-22) twin boundary of TaN (WC type), in which the moving element changes", "Diffusion of O in place of N, with one N vacancy, along grain boundaries of TaN (WC type), in which the boundary changes"], "method": "Plane-wave PAW r²SCAN, at a cutoff of 540 eV, with no spin–orbit coupling, zero-point energy, tunnelling or entropy. The periodic cell has 208 sites and one defect, 9.7 Å from its images. Its size is fixed, as are the atoms at its second boundary, 14.3 Å away. The perfect crystal's cell has 128 sites, and meshes that are about as dense. The perfect crystal's lowest form was also relaxed in r²SCAN in a cell of 432 sites. That changes its lowest energy by -0.14 eV in r²SCAN, and the segregation energies count from there. PBEsol and RPBE take r²SCAN's change. The perfect crystal's barriers are still the smaller cell's. A learned potential proposed the defect's forms and the hops between them, some of several atoms at once, within about 4.5 Å of the boundary. An optimiser of ours then relaxed on r²SCAN's forces the forms that might be lowest, and the forms and saddles of the lowest routes, aiming at 0.03 eV/Å, on 4 k-points and with a Gaussian smearing of 0.25 eV. Those runs had no spin. It passed by those of the host's hops that the potential, corrected by the case's DFT results, put about 0.3 eV or more under their route's top. Hops in which atoms pass from site to site in a ring round the cell were left out. Each relaxed hop was traced from end to end, in steps that move no atom by more than about 1 Å, so a short one may have no points but its ends and its top. No frequencies were calculated. Each energy is a single point on 24 k-points, with a search for lower electronic states, extrapolated from a smearing of 0.15 eV. There the program solves a few k-points and interpolates to the rest, and the search's trials take a coarser mesh. The other methods are such single points on r²SCAN's deciding structures, on 24 k-points, scaled to their own volume of TaN: PBEsol (510 eV, lengths × 0.9954) and RPBE (510 eV, lengths × 1.0098). Lengths, charges and moments are r²SCAN's. A route is a chain of hops that carries O on without end, at least partly along the named direction, and its migration barrier is its highest point over that defect's lowest form. A guest and its vacancy or extra atom travel together, within about half the cell's width, so routes on which they part are left out. Of the host's atoms only N was sent from site to site, so forms and routes with antisites weren't sought, though any that turned up count. They could raise or lower the barrier. Each migration barrier counts from the lowest state in its own cell, so where the boundary binds the mover it can have a higher one than the crystal and still carry more.", "known_errors": "In random cases without a gap, a second search, twice as hard and on another potential, changed the easiest direction's value by 0.03 eV on average (2% of the mean value), and by over 0.1 eV in 4 of 32, and the other direction's by 0.02 eV on average (1% of the mean value), and by over 0.1 eV in 3 of 32. In tests, mostly of metals' grain boundaries, a new search in a cell of about twice the area changed the easiest direction's value by 0.15 eV on average (8% of the mean value), and by over 0.1 eV in 7 of 12, and the other direction's by 0.13 eV on average (6% of the mean value), and by over 0.1 eV in 3 of 11. One ordered boundary or interface at 0 K isn't a real one, which is more disordered and has many routes. ", "lab_check": "Too few measurements could be compared to pass or fail our migration barriers in conducting compounds. The mean error of r²SCAN was 1.56 eV for 3 loosely measured activation energies of guests in films of TiN (205% of their size, with all of ours too high). Such measurements disagree widely, and a film may have open gaps between its grains.", "clean_boundary": {"method": "r²SCAN", "crystal": "WC type", "disorientation_deg": 103.69, "energy_J_m2": 2.874, "excess_volume_A": 0.91, "work_of_separation_J_m2": 3.83, "roomiest_hole_radius_A": 2.39, "roomiest_hole_radius_in_the_bulk_A": 1.84, "repeat_in_coincidence_cells": 1, "found_by": "A search of 1,150 trials on interatomic potentials, ranked by the learned PET-MAD, varied the grains' slide, the boundary's number of atoms and its repeat, at the crystal's composition. r²SCAN relaxed the lowest candidates, and this is the lowest of those that ended soundly, or the simplest that ties with it."}, "in_the_perfect_crystal": [{"defect": "O in place of N, with one N vacancy", "searched": {"PET-MAD": {"starts": 41, "forms": 11, "paths": 71}, "r²SCAN": {"forms": 9, "paths": 2, "further_tops_looked_at": 2}}, "forms": [{"form": "A", "O": {"neighbours_A": {"Ta": [2.23, 2.23, 2.23, 2.27, 2.27, 2.27]}, "next_atom_beyond_those_A": 2.86, "Voronoi_volume_A3": 11.0, "from_the_nearest_N_site_A": 0.03, "Bader_charge_e": -1.34, "moment_muB": 0.0}, "emptiest_N_site_before_it_was_emptied": {"neighbours_A": {"Ta": [2.23, 2.23, 2.23, 2.23, 2.23, 2.23]}, "next_atom_beyond_those_A": 2.88, "Voronoi_volume_A3": 10.8}, "nearest_atom_to_that_site_now_A": 2.23, "O_to_that_A": 2.91, "over_the_lowest_form_eV": {"r²SCAN": 0.0}}, {"form": "B", "O": {"neighbours_A": {"Ta": [2.24, 2.24, 2.25, 2.25, 2.26, 2.27]}, "next_atom_beyond_those_A": 2.87, "Voronoi_volume_A3": 11.0, "from_the_nearest_N_site_A": 0.01, "Bader_charge_e": -1.33, "moment_muB": 0.01}, "emptiest_N_site_before_it_was_emptied": {"neighbours_A": {"Ta": [2.23, 2.23, 2.23, 2.23, 2.23, 2.23]}, "next_atom_beyond_those_A": 2.88, "Voronoi_volume_A3": 10.8}, "nearest_atom_to_that_site_now_A": 2.21, "O_to_that_A": 4.13, "over_the_lowest_form_eV": {"r²SCAN": 0.02}}, {"form": "C", "O": {"neighbours_A": {"Ta": [2.24, 2.24, 2.25, 2.25, 2.26, 2.26]}, "next_atom_beyond_those_A": 2.89, "Voronoi_volume_A3": 11.2, "from_the_nearest_N_site_A": 0.01, "Bader_charge_e": -1.34, "moment_muB": 0.01}, "emptiest_N_site_before_it_was_emptied": {"neighbours_A": {"Ta": [2.23, 2.23, 2.23, 2.23, 2.23, 2.23]}, "next_atom_beyond_those_A": 2.88, "Voronoi_volume_A3": 10.8}, "nearest_atom_to_that_site_now_A": 2.23, "O_to_that_A": 2.95, "over_the_lowest_form_eV": {"r²SCAN": 0.07}}], "main_hops": [{"hop": 1, "between_forms": ["C", "C"], "atoms_that_move_A": [["O", 2.96]], "O_at_the_top": {"neighbours_A": {"Ta": [2.01, 2.01, 2.38, 2.39, 2.39, 2.39], "N": [2.24]}, "next_atom_beyond_those_A": 3.0, "Voronoi_volume_A3": 11.5, "Bader_charge_e": -1.39}, "top_over_its_two_ends_eV": {"r²SCAN": [3.2, 3.2]}, "top_over_the_lowest_form_eV": {"r²SCAN": 3.27}}, {"hop": 2, "between_forms": ["C", "C"], "atoms_that_move_A": [["N", 2.91]], "N_at_the_top": {"neighbours_A": {"Ta": [2.01, 2.01, 2.34, 2.34, 2.34, 2.34], "N": [2.24]}, "next_atom_beyond_those_A": 3.09, "Voronoi_volume_A3": 11.2, "Bader_charge_e": -1.72}, "top_over_its_two_ends_eV": {"r²SCAN": [4.0, 4.0]}, "top_over_the_lowest_form_eV": {"r²SCAN": 4.07}}], "lowest_route_in_any_direction": {"hops_in_a_repeat": 4, "repeat_A": 2.94, "highest_hop": 2, "migration_barrier_eV": {"r²SCAN": 4.07, "PBEsol": 3.66, "RPBE": 3.52}}}], "at_the_boundary": [{"defect": "O in place of N, with one N vacancy", "searched": {"PET-MAD": {"starts": 114, "forms": 188, "paths": 765}, "r²SCAN": {"forms": 42, "paths": 24, "further_tops_looked_at": 45}}, "forms": [{"form": "A", "O": {"height_A": 2.1, "neighbours_A": {"Ta": [2.14, 2.16, 2.23, 2.23, 2.32]}, "next_atom_beyond_those_A": 2.78, "Voronoi_volume_A3": 13.5, "from_the_nearest_N_site_A": 0.02, "Bader_charge_e": -1.33}, "emptiest_N_site_before_it_was_emptied": {"height_A": 2.12, "neighbours_A": {"Ta": [2.12, 2.14, 2.17, 2.17, 2.29]}, "next_atom_beyond_those_A": 2.77, "Voronoi_volume_A3": 13.0}, "nearest_atom_to_that_site_now_A": 2.08, "O_to_that_A": 4.75, "over_the_lowest_form_eV": {"r²SCAN": 0.0}}, {"form": "B", "O": {"height_A": 2.1, "neighbours_A": {"Ta": [2.15, 2.16, 2.22, 2.24, 2.33]}, "next_atom_beyond_those_A": 2.78, "Voronoi_volume_A3": 13.4, "from_the_nearest_N_site_A": 0.02, "Bader_charge_e": -1.33}, "emptiest_N_site_before_it_was_emptied": {"height_A": 2.12, "neighbours_A": {"Ta": [2.12, 2.14, 2.17, 2.17, 2.29]}, "next_atom_beyond_those_A": 2.77, "Voronoi_volume_A3": 13.0}, "nearest_atom_to_that_site_now_A": 2.09, "O_to_that_A": 4.75, "over_the_lowest_form_eV": {"r²SCAN": 0.01}}, {"form": "C", "O": {"height_A": 2.11, "neighbours_A": {"Ta": [2.14, 2.17, 2.24, 2.24, 2.26]}, "next_atom_beyond_those_A": 2.78, "Voronoi_volume_A3": 13.2, "from_the_nearest_N_site_A": 0.04, "Bader_charge_e": -1.33}, "emptiest_N_site_before_it_was_emptied": {"height_A": 2.12, "neighbours_A": {"Ta": [2.12, 2.14, 2.17, 2.17, 2.29]}, "next_atom_beyond_those_A": 2.77, "Voronoi_volume_A3": 13.0}, "nearest_atom_to_that_site_now_A": 2.08, "O_to_that_A": 4.11, "over_the_lowest_form_eV": {"r²SCAN": 0.02}}, {"form": "D", "O": {"height_A": 2.09, "neighbours_A": {"Ta": [2.15, 2.16, 2.22, 2.24, 2.34]}, "next_atom_beyond_those_A": 2.77, "Voronoi_volume_A3": 13.4, "from_the_nearest_N_site_A": 0.05, "Bader_charge_e": -1.33}, "emptiest_N_site_before_it_was_emptied": {"height_A": 1.04, "neighbours_A": {"Ta": [2.05, 2.15, 2.16, 2.16, 2.37]}, "next_atom_beyond_those_A": 2.73, "Voronoi_volume_A3": 12.5}, "nearest_atom_to_that_site_now_A": 1.94, "O_to_that_A": 4.85, "over_the_lowest_form_eV": {"r²SCAN": 0.16}}, {"form": "E", "O": {"height_A": 1.03, "neighbours_A": {"Ta": [2.07, 2.16, 2.16, 2.23]}, "next_atom_beyond_those_A": 2.47, "Voronoi_volume_A3": 13.0, "from_the_nearest_N_site_A": 0.05, "Bader_charge_e": -1.42}, "emptiest_N_site_before_it_was_emptied": {"height_A": 1.04, "neighbours_A": {"Ta": [2.05, 2.15, 2.16, 2.16, 2.37]}, "next_atom_beyond_those_A": 2.73, "Voronoi_volume_A3": 12.5}, "nearest_atom_to_that_site_now_A": 1.94, "O_to_that_A": 2.95, "over_the_lowest_form_eV": {"r²SCAN": 0.52}}, {"form": "F", "O": {"height_A": 2.07, "neighbours_A": {"Ta": [2.15, 2.15, 2.23, 2.26, 2.34]}, "next_atom_beyond_those_A": 2.76, "Voronoi_volume_A3": 13.2, "from_the_nearest_N_site_A": 0.09, "Bader_charge_e": -1.32}, "emptiest_N_site_before_it_was_emptied": {"height_A": 1.04, "neighbours_A": {"Ta": [2.05, 2.15, 2.16, 2.16, 2.37]}, "next_atom_beyond_those_A": 2.73, "Voronoi_volume_A3": 12.5}, "nearest_atom_to_that_site_now_A": 1.91, "O_to_that_A": 4.81, "host_atoms_well_off_their_sites": 1, "over_the_lowest_form_eV": {"r²SCAN": 0.88}}, {"form": "G", "O": {"height_A": 0.09, "neighbours_A": {"Ta": [2.01, 2.09]}, "next_atom_beyond_those_A": 2.51, "Voronoi_volume_A3": 16.3, "from_the_nearest_N_site_A": 2.27, "Bader_charge_e": -1.29}, "emptiest_N_site_before_it_was_emptied": {"height_A": 2.12, "neighbours_A": {"Ta": [2.12, 2.14, 2.17, 2.17, 2.29]}, "next_atom_beyond_those_A": 2.77, "Voronoi_volume_A3": 13.0}, "nearest_atom_to_that_site_now_A": 2.1, "O_to_that_A": 3.11, "over_the_lowest_form_eV": {"r²SCAN": 1.22}}, {"form": "H", "O": {"height_A": 1.01, "neighbours_A": {"Ta": [2.12, 2.13, 2.18, 2.22]}, "next_atom_beyond_those_A": 2.47, "Voronoi_volume_A3": 13.0, "from_the_nearest_N_site_A": 0.12, "Bader_charge_e": -1.38}, "emptiest_N_site_before_it_was_emptied": {"height_A": 2.12, "neighbours_A": {"Ta": [2.12, 2.14, 2.17, 2.17, 2.29]}, "next_atom_beyond_those_A": 2.77, "Voronoi_volume_A3": 13.0}, "nearest_atom_to_that_site_now_A": 1.99, "O_to_that_A": 3.7, "host_atoms_well_off_their_sites": 1, "over_the_lowest_form_eV": {"r²SCAN": 1.7}}], "main_hops": [{"hop": 1, "between_forms": ["G", "B"], "atoms_that_move_A": [["O", 2.25]], "O_at_the_top": {"height_A": 1.09, "neighbours_A": {"Ta": [1.95, 2.02]}, "next_atom_beyond_those_A": 2.76, "Voronoi_volume_A3": 16.6, "Bader_charge_e": -1.27}, "top_over_its_two_ends_eV": {"r²SCAN": [0.94, 2.14]}, "top_over_the_lowest_form_eV": {"r²SCAN": 2.16}}, {"hop": 2, "between_forms": ["D", "one that isn't listed"], "atoms_that_move_A": [["N", 2.95]], "N_at_the_top": {"height_A": 0.34, "neighbours_A": {"Ta": [2.0, 2.1, 2.21]}, "next_atom_beyond_those_A": 2.53, "Voronoi_volume_A3": 13.5, "Bader_charge_e": -1.63, "moment_muB": 0.01}, "top_over_the_lowest_form_eV": {"r²SCAN": 2.49}}, {"hop": 3, "between_forms": ["D", "F"], "atoms_that_move_A": [["N", 2.12]], "N_at_the_top": {"height_A": 1.04, "neighbours_A": {"Ta": [2.03, 2.24, 2.32]}, "next_atom_beyond_those_A": 2.81, "Voronoi_volume_A3": 15.8, "Bader_charge_e": -1.57}, "top_over_its_two_ends_eV": {"r²SCAN": [2.39, 1.67]}, "top_over_the_lowest_form_eV": {"r²SCAN": 2.55}}, {"hop": 4, "between_forms": ["one that isn't listed", "one that isn't listed"], "atoms_that_move_A": [["N", 2.16]], "N_at_the_top": {"height_A": 1.04, "neighbours_A": {"Ta": [2.02, 2.2, 2.37]}, "next_atom_beyond_those_A": 2.85, "Voronoi_volume_A3": 15.9, "Bader_charge_e": -1.56}, "top_over_the_lowest_form_eV": {"r²SCAN": 2.56}}, {"hop": 5, "between_forms": ["E", "one that isn't listed"], "atoms_that_move_A": [["N", 2.93]], "N_at_the_top": {"height_A": 0.35, "neighbours_A": {"Ta": [2.0, 2.03, 2.29]}, "next_atom_beyond_those_A": 2.59, "Voronoi_volume_A3": 14.1, "Bader_charge_e": -1.62}, "top_over_the_lowest_form_eV": {"r²SCAN": 2.72}}, {"hop": 6, "between_forms": ["H", "E"], "atoms_that_move_A": [["N", 2.1]], "N_at_the_top": {"height_A": 1.35, "neighbours_A": {"Ta": [1.98, 2.0, 2.18]}, "next_atom_beyond_those_A": 2.8, "Voronoi_volume_A3": 15.7, "Bader_charge_e": -1.59, "moment_muB": 0.01}, "top_over_its_two_ends_eV": {"r²SCAN": [1.03, 2.21]}, "top_over_the_lowest_form_eV": {"r²SCAN": 2.74}}], "lowest_route_along_[1-100]": {"hops_in_a_repeat": 21, "repeat_A": {"[1-100]": 5.09, "[11-2-3]": 4.12}, "highest_hop": 6, "migration_barrier_eV": {"r²SCAN": 2.74, "PBEsol": 2.56, "RPBE": 2.42}}, "lowest_route_along_[11-2-3]": {"hops_in_a_repeat": 18, "repeat_A": {"[1-100]": 0.0, "[11-2-3]": 4.12}, "highest_hop": 4, "migration_barrier_eV": {"r²SCAN": 2.56, "PBEsol": 2.42, "RPBE": 2.31}}}], "result": {"in the perfect crystal": {"migration_barrier_eV": {"r²SCAN": 4.07, "PBEsol": 3.66, "RPBE": 3.52}}, "along [1-100]": {"migration_barrier_eV": {"r²SCAN": 2.74, "PBEsol": 2.56, "RPBE": 2.42}}, "along [11-2-3]": {"migration_barrier_eV": {"r²SCAN": 2.56, "PBEsol": 2.42, "RPBE": 2.31}}, "segregation_energy_eV_negative_if_bound": {"r²SCAN": -2.52, "PBEsol": -2.38, "RPBE": -2.27}, "easiest_top_over_the_lowest_state_in_the_perfect_crystal_eV": {"r²SCAN": 0.04, "PBEsol": 0.04, "RPBE": 0.04}, "easiest_direction_less_the_perfect_crystal_eV": {"r²SCAN": -1.52, "PBEsol": -1.24, "RPBE": -1.21}, "agreement": "The methods agree on the sign. In r²SCAN, PBEsol and RPBE the migration barrier is lower along the boundary. They span 0.31 eV, or 20% of the largest.", "with_the_segregation_energy_counted": {"about": "That difference plus the segregation energy is the change in the activation energy of the flux that this defect carries, while it's dilute and in equilibrium with the perfect crystal. A strongly bound one soon fills its sites, and then gains less. Another defect may carry more.", "easiest_direction_less_the_perfect_crystal_eV": {"r²SCAN": -4.03, "PBEsol": -3.62, "RPBE": -3.48}, "agreement": "The methods agree on the sign. In r²SCAN, PBEsol and RPBE that flux has a lower activation energy along the boundary. They span 0.55 eV, or 14% of the largest."}, "log10_rates": {"about": "The common logarithm of (kT/h) exp(−E/kT), per second, with that migration barrier as E. The prefactor is assumed, and entropies and correlation are left out, so it may be off by a few powers of ten. It's for a defect that is already there.", "at_100_C": {"easiest direction": {"r²SCAN": -21.7, "PBEsol": -19.8, "RPBE": -18.3, "spread": 3.4}, "perfect crystal": {"r²SCAN": -42.1, "PBEsol": -36.5, "RPBE": -34.7, "spread": 7.4}}, "at_400_C": {"easiest direction": {"r²SCAN": -6.0, "PBEsol": -5.0, "RPBE": -4.1, "spread": 1.9}, "perfect crystal": {"r²SCAN": -17.3, "PBEsol": -14.3, "RPBE": -13.2, "spread": 4.1}}}}, "structures": {"of": "O in place of N, with one N vacancy, at the boundary, relaxed in r²SCAN", "cell_A": [[5.0862, 8.2328, 0.0], [-5.0862, 8.2328, 0.0], [0.0, 0.0, 28.5734]], "boundary_at_z_A": 14.29, "symbols": "Ta Ta Ta Ta Ta Ta Ta Ta Ta Ta Ta Ta Ta Ta Ta Ta N N N N N N N N Ta Ta Ta Ta Ta Ta Ta Ta Ta Ta Ta Ta Ta Ta Ta Ta Ta Ta Ta Ta Ta Ta Ta Ta Ta Ta Ta Ta Ta Ta Ta Ta Ta Ta Ta Ta Ta Ta Ta Ta Ta Ta Ta Ta Ta Ta Ta Ta Ta Ta Ta Ta Ta Ta Ta Ta Ta Ta Ta Ta Ta Ta Ta Ta Ta Ta Ta Ta Ta Ta Ta Ta Ta Ta Ta Ta Ta Ta Ta Ta Ta Ta Ta Ta Ta Ta Ta Ta N N N N N N N N N N N N N N N N N N N N N N N N N N N N N N N N N N N N N N N N N N N N N N N N N N N N N N N N N N N N N N N N N N N N N N N N N N N N N N N N N N N N N N N N N N N N N N O", "lowest_form_A": [[1.9, 0.88, 0.98], [4.6, 1.99, 1.97], [0.49, 4.05, 26.61], [3.19, 2.94, 27.6], [1.9, 5.0, 0.98], [4.6, 6.11, 1.97], [0.49, 8.16, 26.61], [3.19, 7.05, 27.6], [1.9, 9.11, 0.98], [4.6, 10.22, 1.97], [0.49, 12.28, 26.61], [3.19, 11.17, 27.6], [1.9, 13.23, 0.98], [4.6, 14.34, 1.97], [0.49, 16.4, 26.61], [3.19, 15.29, 27.6], [2.83, 2.82, 1.04], [2.25, 0.76, 27.53], [2.83, 6.94, 1.04], [2.25, 4.88, 27.53], [2.83, 11.05, 1.04], [2.25, 8.99, 27.53], [2.83, 15.17, 1.04], [2.25, 13.11, 27.53], [2.03, 2.99, 3.03], [4.58, 4.07, 4.05], [2.04, 0.99, 5.09], [4.57, 2.04, 6.12], [2.03, 3.09, 7.14], [4.57, 0.02, 8.18], [2.03, 1.07, 9.2], [4.58, 2.11, 10.24], [2.02, 3.2, 11.26], [4.58, 0.08, 12.32], [1.96, 1.15, 13.33], [3.2, 3.23, 15.26], [0.51, 2.03, 16.22], [3.08, 1.11, 17.31], [0.51, 0.04, 18.35], [3.05, 3.12, 19.36], [0.51, 2.08, 20.39], [3.06, 1.03, 21.43], [0.51, 4.1, 22.46], [3.05, 3.05, 23.48], [0.5, 2.01, 24.52], [3.06, 0.93, 25.55], [2.03, 7.11, 3.03], [4.58, 8.18, 4.05], [2.04, 5.11, 5.09], [4.57, 6.16, 6.12], [2.03, 7.21, 7.14], [4.57, 4.14, 8.18], [2.03, 5.19, 9.2], [4.58, 6.23, 10.24], [2.02, 7.3, 11.26], [4.58, 4.18, 12.33], [1.89, 5.29, 13.32], [3.19, 7.37, 15.26], [0.53, 6.32, 16.25], [3.05, 5.24, 17.31], [0.5, 4.16, 18.3], [3.05, 7.24, 19.38], [0.51, 6.19, 20.39], [3.05, 5.14, 21.43], [0.51, 8.21, 22.46], [3.05, 7.16, 23.48], [0.5, 6.12, 24.52], [3.06, 5.05, 25.54], [2.03, 11.22, 3.03], [4.58, 12.3, 4.05], [2.04, 9.22, 5.09], [4.57, 10.28, 6.11], [2.03, 11.32, 7.14], [4.57, 8.25, 8.18], [2.04, 9.3, 9.2], [4.57, 10.35, 10.23], [2.02, 11.42, 11.26], [4.58, 8.27, 12.34], [1.91, 9.41, 13.32], [3.17, 11.45, 15.28], [0.52, 10.36, 16.26], [3.07, 9.35, 17.32], [0.51, 8.29, 18.35], [3.06, 11.37, 19.36], [0.51, 10.31, 20.4], [3.06, 9.26, 21.43], [0.51, 12.33, 22.46], [3.05, 11.28, 23.48], [0.5, 10.24, 24.52], [3.06, 9.16, 25.55], [2.03, 15.34, 3.03], [4.58, 16.42, 4.05], [2.04, 13.34, 5.09], [4.57, 14.39, 6.11], [2.03, 15.44, 7.14], [4.57, 12.37, 8.17], [2.03, 13.42, 9.2], [4.58, 14.47, 10.23], [2.01, 15.53, 11.26], [4.56, 12.47, 12.32], [1.91, 13.52, 13.32], [3.2, 15.53, 15.27], [0.5, 14.46, 16.26], [3.06, 13.48, 17.32], [0.5, 12.4, 18.34], [3.06, 15.47, 19.38], [0.51, 14.42, 20.4], [3.06, 13.38, 21.43], [0.51, 16.45, 22.46], [3.05, 15.4, 23.49], [0.5, 14.36, 24.52], [3.06, 13.28, 25.55], [0.36, 3.99, 2.12], [2.88, 0.92, 3.0], [0.32, 2.0, 4.05], [2.88, 3.04, 5.09], [0.34, 4.1, 6.12], [2.88, 1.03, 7.15], [0.33, 2.08, 8.18], [2.88, 3.13, 9.2], [0.32, 0.07, 10.25], [2.87, 1.14, 11.28], [2.81, 3.33, 13.24], [2.3, 1.25, 15.32], [4.76, 0.12, 16.41], [2.18, 3.18, 17.25], [4.76, 2.12, 18.34], [2.21, 1.07, 19.37], [4.75, 0.02, 20.4], [2.2, 3.09, 21.42], [4.75, 2.04, 22.46], [2.21, 0.98, 23.48], [4.76, 4.06, 24.52], [2.2, 2.98, 25.57], [4.72, 1.93, 26.45], [0.36, 8.1, 2.12], [2.88, 5.04, 3.0], [0.32, 6.12, 4.05], [2.88, 7.16, 5.09], [0.34, 8.22, 6.12], [2.88, 5.15, 7.14], [0.33, 6.2, 8.17], [2.88, 7.25, 9.2], [0.32, 4.18, 10.24], [2.87, 5.24, 11.28], [0.34, 6.3, 12.18], [2.83, 7.44, 13.24], [2.24, 5.43, 15.33], [4.72, 4.24, 16.41], [2.22, 7.32, 17.31], [4.76, 6.22, 18.34], [2.2, 5.18, 19.36], [4.75, 4.13, 20.4], [2.2, 7.2, 21.43], [4.75, 6.15, 22.46], [2.21, 5.1, 23.48], [4.76, 8.18, 24.52], [2.2, 7.1, 25.57], [4.72, 6.04, 26.45], [0.36, 12.22, 2.12], [2.88, 9.16, 3.0], [0.32, 10.24, 4.05], [2.88, 11.28, 5.09], [0.34, 12.33, 6.12], [2.88, 9.26, 7.14], [0.34, 10.31, 8.18], [2.88, 11.36, 9.2], [0.32, 8.3, 10.24], [2.89, 9.37, 11.29], [0.36, 10.42, 12.18], [2.85, 11.58, 13.25], [2.25, 9.5, 15.35], [4.75, 8.34, 16.41], [2.21, 11.42, 17.29], [4.77, 10.34, 18.32], [2.21, 9.31, 19.38], [4.75, 8.25, 20.4], [2.21, 11.32, 21.43], [4.75, 10.27, 22.46], [2.21, 9.22, 23.49], [4.76, 12.29, 24.52], [2.2, 11.21, 25.57], [4.72, 10.16, 26.45], [0.36, 16.34, 2.12], [2.88, 13.27, 3.0], [0.32, 14.35, 4.05], [2.88, 15.4, 5.09], [0.34, 16.45, 6.12], [2.88, 13.38, 7.14], [0.33, 14.43, 8.18], [2.87, 15.48, 9.2], [0.32, 12.41, 10.24], [2.87, 13.49, 11.28], [0.35, 14.53, 12.18], [2.84, 15.68, 13.25], [2.25, 13.61, 15.34], [2.22, 15.53, 17.29], [4.76, 14.47, 18.35], [2.21, 13.42, 19.38], [4.75, 12.36, 20.39], [2.21, 15.44, 21.43], [4.75, 14.38, 22.46], [2.21, 13.33, 23.49], [4.76, 16.41, 24.52], [2.2, 15.33, 25.57], [4.73, 14.28, 26.45], [0.35, 2.19, 12.18]], "top_of_the_easiest_route_A": [[1.9, 0.88, 0.98], [4.6, 1.99, 1.97], [0.49, 4.05, 26.61], [3.19, 2.94, 27.6], [1.9, 5.0, 0.98], [4.6, 6.11, 1.97], [0.49, 8.16, 26.61], [3.19, 7.05, 27.6], [1.9, 9.11, 0.98], [4.6, 10.22, 1.97], [0.49, 12.28, 26.61], [3.19, 11.17, 27.6], [1.9, 13.23, 0.98], [4.6, 14.34, 1.97], [0.49, 16.4, 26.61], [3.19, 15.29, 27.6], [2.83, 2.82, 1.04], [2.25, 0.76, 27.53], [2.83, 6.94, 1.04], [2.25, 4.88, 27.53], [2.83, 11.05, 1.04], [2.25, 8.99, 27.53], [2.83, 15.17, 1.04], [2.25, 13.11, 27.53], [2.03, 2.99, 3.03], [4.58, 4.07, 4.06], [2.04, 1.0, 5.1], [4.57, 2.05, 6.13], [2.03, 3.1, 7.16], [4.57, 0.04, 8.19], [2.03, 1.09, 9.23], [4.57, 2.13, 10.26], [2.02, 3.21, 11.29], [4.57, 0.1, 12.36], [1.93, 1.17, 13.48], [3.13, 3.29, 15.24], [0.52, 2.07, 16.15], [3.06, 1.08, 17.27], [0.52, 0.04, 18.26], [3.05, 3.11, 19.35], [0.51, 2.06, 20.38], [3.06, 1.02, 21.42], [0.52, 4.09, 22.45], [3.05, 3.04, 23.48], [0.5, 2.0, 24.52], [3.06, 0.93, 25.54], [2.03, 7.11, 3.03], [4.58, 8.19, 4.06], [2.04, 5.12, 5.1], [4.57, 6.17, 6.13], [2.03, 7.22, 7.16], [4.57, 4.15, 8.19], [2.03, 5.2, 9.22], [4.58, 6.25, 10.27], [2.01, 7.32, 11.28], [4.58, 4.2, 12.35], [1.9, 5.33, 13.34], [3.35, 7.49, 15.29], [0.53, 6.2, 16.28], [3.09, 5.24, 17.29], [0.52, 4.13, 18.32], [3.07, 7.24, 19.34], [0.52, 6.18, 20.39], [3.06, 5.14, 21.41], [0.51, 8.21, 22.45], [3.05, 7.16, 23.48], [0.5, 6.12, 24.52], [3.06, 5.04, 25.54], [2.03, 11.23, 3.03], [4.58, 12.3, 4.06], [2.04, 9.23, 5.1], [4.57, 10.28, 6.13], [2.03, 11.34, 7.16], [4.57, 8.27, 8.19], [2.03, 9.32, 9.22], [4.57, 10.36, 10.24], [2.02, 11.43, 11.27], [4.56, 8.3, 12.37], [1.91, 9.42, 13.32], [3.2, 11.42, 15.27], [0.45, 10.32, 16.22], [3.02, 9.4, 17.33], [0.51, 8.27, 18.34], [3.06, 11.34, 19.38], [0.51, 10.3, 20.39], [3.06, 9.25, 21.42], [0.51, 12.33, 22.45], [3.05, 11.27, 23.48], [0.5, 10.24, 24.52], [3.06, 9.16, 25.54], [2.03, 15.34, 3.03], [4.58, 16.42, 4.06], [2.04, 13.35, 5.1], [4.57, 14.4, 6.12], [2.03, 15.45, 7.16], [4.57, 12.39, 8.19], [2.03, 13.44, 9.22], [4.58, 14.49, 10.25], [2.01, 15.56, 11.3], [4.56, 12.49, 12.32], [1.96, 13.52, 13.3], [3.33, 15.52, 15.26], [0.58, 14.35, 16.18], [3.08, 13.44, 17.32], [0.52, 12.38, 18.33], [3.05, 15.46, 19.35], [0.52, 14.42, 20.38], [3.06, 13.37, 21.42], [0.51, 16.44, 22.45], [3.05, 15.39, 23.48], [0.5, 14.35, 24.52], [3.06, 13.28, 25.54], [0.36, 3.99, 2.13], [2.88, 0.93, 3.01], [0.32, 2.01, 4.06], [2.88, 3.05, 5.1], [0.34, 4.11, 6.13], [2.88, 1.05, 7.16], [0.33, 2.09, 8.2], [2.87, 3.15, 9.23], [0.32, 0.09, 10.28], [2.86, 1.16, 11.34], [2.79, 3.33, 13.24], [4.75, 0.09, 16.42], [2.21, 3.17, 17.27], [4.76, 2.09, 18.32], [2.2, 1.04, 19.34], [4.75, 0.0, 20.39], [2.21, 3.08, 21.41], [4.75, 2.03, 22.45], [2.21, 0.98, 23.48], [4.76, 4.06, 24.52], [2.2, 2.98, 25.56], [4.72, 1.93, 26.45], [0.36, 8.1, 2.13], [2.88, 5.04, 3.01], [0.32, 6.12, 4.06], [2.88, 7.17, 5.1], [0.34, 8.23, 6.13], [2.88, 5.16, 7.16], [0.33, 6.21, 8.19], [2.87, 7.26, 9.22], [0.32, 4.19, 10.26], [2.87, 5.26, 11.3], [0.34, 6.33, 12.19], [2.83, 7.47, 13.28], [2.27, 5.41, 15.33], [4.74, 4.2, 16.4], [2.22, 7.31, 17.27], [4.79, 6.22, 18.29], [2.22, 5.18, 19.35], [4.75, 4.13, 20.39], [2.21, 7.19, 21.41], [4.75, 6.15, 22.44], [2.21, 5.1, 23.48], [4.76, 8.17, 24.52], [2.2, 7.1, 25.56], [4.73, 6.04, 26.45], [0.36, 12.22, 2.13], [2.88, 9.16, 3.01], [0.32, 10.24, 4.06], [2.88, 11.29, 5.1], [0.34, 12.34, 6.13], [2.88, 9.28, 7.16], [0.33, 10.33, 8.19], [2.88, 11.38, 9.21], [0.32, 8.32, 10.25], [2.89, 9.38, 11.3], [0.35, 10.44, 12.19], [2.86, 11.58, 13.24], [2.24, 9.51, 15.34], [5.28, 8.1, 15.33], [2.2, 11.42, 17.28], [4.75, 10.33, 18.35], [2.2, 9.29, 19.38], [4.76, 8.24, 20.37], [2.21, 11.31, 21.43], [4.75, 10.26, 22.45], [2.21, 9.21, 23.48], [4.76, 12.29, 24.52], [2.2, 11.21, 25.57], [4.73, 10.16, 26.45], [0.36, 16.34, 2.13], [2.88, 13.28, 3.01], [0.32, 14.36, 4.06], [2.88, 15.4, 5.1], [0.33, 16.46, 6.13], [2.88, 13.4, 7.16], [0.33, 14.45, 8.2], [2.87, 15.51, 9.22], [0.32, 12.43, 10.25], [2.88, 13.51, 11.28], [0.35, 14.56, 12.22], [2.83, 15.69, 13.28], [2.34, 13.59, 15.3], [4.76, 12.43, 16.4], [2.23, 15.51, 17.25], [4.78, 14.44, 18.34], [2.22, 13.41, 19.36], [4.76, 12.35, 20.39], [2.21, 15.43, 21.42], [4.75, 14.38, 22.45], [2.21, 13.33, 23.48], [4.76, 16.4, 24.52], [2.2, 15.33, 25.56], [4.73, 14.28, 26.45], [0.34, 2.21, 12.22]]}, "run_times": ["search for forms and paths on the learned potential PET-MAD, 2 runs (207 atoms): 77 to 8,546 s each on 16 vCPUs (AMD EPYC).", "r²SCAN relaxations of forms, paths and saddles in the DFT code, 106 runs (207 atoms): 340 to 9,001 s each on 16 vCPUs (AMD EPYC, AMD EPYC 9755, Intel Xeon, Intel Xeon 6975P-C, Intel Xeon Platinum 8488C).", "search for forms and paths on the learned potential PET-MAD, 15 runs (127 to 207 atoms): 3 to 2,799 s each on 8 vCPUs (AMD EPYC, Intel Xeon).", "r²SCAN single point, with a search for lower electronic states, in the DFT code, 22 runs (127 to 432 atoms): 46 to 394 s each on one H100.", "PBEsol stresses of the perfect crystal, for its lattice, in the DFT code (2 atoms): 7 s on 16 vCPUs (AMD EPYC).", "PBEsol single point, with a search for lower electronic states, in the DFT code, 9 runs (127 to 207 atoms): 30 to 49 s each on one H100.", "RPBE stresses of the perfect crystal, for its lattice, in the DFT code (2 atoms): 10 s on 16 vCPUs (AMD EPYC).", "RPBE single point, with a search for lower electronic states, in the DFT code, 9 runs (127 to 207 atoms): 24 to 58 s each on one H100.", "r²SCAN single point, with a search for lower electronic states, in the DFT code, 2 runs (128 to 208 atoms): 2,145 to 14,650 s each on 16 vCPUs (Intel Xeon).", "PBEsol single point, with a search for lower electronic states, in the DFT code, 2 runs (128 to 208 atoms): 1,284 to 1,589 s each on 16 vCPUs (AMD EPYC, Intel Xeon).", "RPBE single point, with a search for lower electronic states, in the DFT code, 2 runs (128 to 208 atoms): 1,427 to 1,700 s each on 16 vCPUs (AMD EPYC, Intel Xeon).", "r²SCAN relaxations of forms, paths and saddles in the DFT code, 10 runs (127 atoms): 647 to 3,952 s each on 8 vCPUs (AMD EPYC, Intel Xeon).", "r²SCAN relaxation (127 atoms): 221 s on 8 vCPUs (AMD EPYC).", "r²SCAN relaxation (431 atoms): 41 s on one H100."]}